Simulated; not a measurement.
{"property": "nucleation of a metal on a surface: a small cluster, flat against heaped", "metal": "Mg", "atoms": 2, "substrate": "bare InP(110)", "series": ["Mg clusters on bare InP(110), by the number of atoms", "Clusters of 2 atoms on bare InP(110), by the metal", "Clusters of 2 Mg atoms, by the substrate"], "slab": "The slab was cut from the bulk crystal, with 5 atomic layers and a bare, relaxed back. The lowest 2 are held. Its cell has 60 atoms.", "method": "Plane-wave PAW DFT, with a dipole correction, a 2×2 k-mesh shifted off Γ and 0.03 eV of Gaussian smearing, from which the energies are extrapolated to none. r²SCAN+rVV10 (cutoff 450 eV) chose the structures. PBEsol (420 eV) and rev-vdW-DF2 (420 eV) relaxed those again wherever they give a value, with no wider search. All are on r²SCAN+rVV10's lattice. HSE06+D3(BJ) (420 eV) gives single points on r²SCAN+rVV10's structures. In the DFT code each final energy had a search for lower electronic states with collinear spins, which doesn't try every magnetic order. There is no spin–orbit, zero-point or thermal term, and no vibrations were calculated. The free atom is in each method's lowest state, which needn't be the real atom's.", "search": "The learned potentials PET-MAD-S v1.6.0 and PET-OMat-S v1.0.0 (with D3) and a third one relaxed 350 random, grown and altered starts, and any that split or came within 4.3 Å of its periodic image was dropped. r²SCAN+rVV10 at 450 eV on a 1×1 k-mesh shifted off Γ began to relax 12 of their low structures, and went on with 8, of which 4 had the full settings. A potential also chose some of the relaxations' steps, but every structure here ends on DFT's own forces (at most 0.06 eV/Å, or 0.08 in the other relaxed methods).", "definitions": "A cluster is heaped if an atom sits on top of others, or stands over 1.2 Å above one and clearly further from the slab, so an upright one counts. Any other is called flat, and can be tilted, puckered or even three-dimensional. Either may be a saddle. One under which a bond of the slab has parted counts apart, as reacted. Reactions, alloying and defects weren't searched for. But for their difference, the energies are of the lower of flat and heaped, and a positive binding is a gain.", "known_errors": "This method missed our own marks against measurements. In r²SCAN+rVV10, dimers' binding on metals had a median error of 47% (0.09 eV; always guessing the measured median gives 34%), too strong in 6 of 14, with the right sign in 10 of 11 changes over 0.1 eV. Lone atoms' binding, nearly all on metals, had a median error of 26% (0.53 eV; always guessing the measured median gives 15%), too strong in 21 of 26, with the right sign in 48 of 62 changes over 0.1 eV. Whether the flat cluster of six is the lower gave the observed wetting in 50 of 59 pairs, and wrongly said 'wets' in 9 and 'does not wet' in 0, while guessing that metals alone are wetted gets 50. No nitride, silica or passivated face was among these. A search of twice the effort from another seed, on 25 random pairs of this sort, ended over 0.1 eV lower for 8 of 129 structures and as much higher for 1 (by at most 1.2 eV, or 11% of that one's binding against free atoms). It found 6 forms that the first hadn't, and missed 3. With a denser mesh (and a metal one layer thicker) or a wider sheet, the binding per atom of 12 clusters of four against free atoms moved by at most 0.09 eV (2%). Heaped less flat moved by at most 0.11 eV (10% of its mean size), but for one case whose new search missed the lowest heap, by 2.0 eV.", "doubts": ["Some of these results are doubtful; see the notes after them."], "note": "Its flat form's atoms differ in height by 1.0 Å, so that form isn't a level layer.", "energies_eV": {"heaped less flat, for the whole cluster (positive if flat is lower)": {"r²SCAN+rVV10": 0.91, "PBEsol": 0.81, "rev-vdW-DF2": 0.71, "HSE06+D3(BJ)": 0.77}, "binding per atom, against lone adatoms": {"r²SCAN+rVV10": -0.25, "PBEsol": -0.23, "rev-vdW-DF2": -0.21, "HSE06+D3(BJ)": -0.22}, "binding of the last atom, against a lone adatom": {"r²SCAN+rVV10": -0.49, "PBEsol": -0.45, "rev-vdW-DF2": -0.43, "HSE06+D3(BJ)": -0.44}, "energy per atom over the bulk metal": {"r²SCAN+rVV10": 0.24, "PBEsol": 0.26, "rev-vdW-DF2": 0.1}, "binding per atom, against free atoms": {"r²SCAN+rVV10": 1.57, "PBEsol": 1.45, "rev-vdW-DF2": 1.28, "HSE06+D3(BJ)": 1.53}}, "agreement_on_the_sign": {"heaped less flat, for the whole cluster (positive if flat is lower)": "all 4 methods agree", "binding per atom, against lone adatoms": "all 4 methods agree"}, "structures_in_r²SCAN+rVV10": {"surface_cell_ang": [[12.49, 0.0], [0.0, 11.77]], "flat": {"shape": "a line", "raised_atoms": 0, "distances_between_neighbours_ang": [3.12], "each_atom's_nearest_in_the_slab_ang": ["P 2.61, P 2.65, P 2.74, In 2.83, In 2.85, In 2.93", "P 2.45, P 2.65"], "heights_over_the_clean_slab's_highest_atom_but_H_ang": [-0.36, 0.64], "largest_move_of_a_slab_atom_but_H_ang": 1.38, "bader_charge_e": 3.11, "atoms'_Hirshfeld_moments_muB": [0.0, 0.0], "moment_of_the_cell_muB": 0.0, "highest_filled_and_lowest_empty_level_on_the_mesh_from_the_vacuum_eV": [-4.87, -3.54], "binding_within_the_cluster_lifted_off_and_frozen_eV": 0.08, "binding_of_that_frozen_cluster_to_the_slab_eV": 3.07, "distance_to_its_periodic_image_ang": 10.2, "atoms_from_its_middle_ang": ["Mg 1.25 0.79 -0.50", "Mg -1.25 -0.79 0.50"], "nearest_slab_atoms_ang": ["P -2.91 -2.38 -0.36", "P 1.09 -1.80 -0.24", "P 1.16 3.41 -0.14", "P 3.16 0.64 -2.45", "In -1.25 2.04 -0.03", "In 0.96 -1.02 -2.68", "In 3.46 2.68 -0.88", "P -0.95 0.68 -2.45"]}, "heaped": {"shape": "a line", "raised_atoms": 1, "distances_between_neighbours_ang": [3.08], "each_atom's_nearest_in_the_slab_ang": ["P 2.69, P 2.76, In 2.81", "P 3.80"], "heights_over_the_clean_slab's_highest_atom_but_H_ang": [0.88, 3.43], "largest_move_of_a_slab_atom_but_H_ang": 0.79, "bader_charge_e": 1.4, "atoms'_Hirshfeld_moments_muB": [0.0, 0.0], "moment_of_the_cell_muB": 0.0, "highest_filled_and_lowest_empty_level_on_the_mesh_from_the_vacuum_eV": [-4.39, -3.13], "binding_within_the_cluster_lifted_off_and_frozen_eV": 0.06, "binding_of_that_frozen_cluster_to_the_slab_eV": 2.17, "distance_to_its_periodic_image_ang": 10.5, "atoms_from_its_middle_ang": ["Mg -0.30 0.81 -1.28", "Mg 0.30 -0.81 1.28"], "nearest_slab_atoms_ang": ["P -2.24 -0.79 -2.26", "P 1.73 -0.78 -2.24", "In -0.26 3.48 -2.14"]}}, "states_in_HSE06+D3(BJ)": {"flat": {"moment_of_the_cell_muB": 0.0, "highest_filled_and_lowest_empty_level_on_the_mesh_from_the_vacuum_eV": [-4.99, -3.36]}, "heaped": {"moment_of_the_cell_muB": 0.0, "highest_filled_and_lowest_empty_level_on_the_mesh_from_the_vacuum_eV": [-4.52, -2.96]}, "clean slab": {"band_edges_from_the_vacuum_on_a_2x2_mesh_through_Gamma_eV": [-5.6, -3.9]}, "D3's_part_of_heaped_less_flat_which_can_jump_with_coordination_eV": 0.17}, "lone_adatom": {"binding_against_the_free_atom_eV": {"r²SCAN+rVV10": 1.82, "PBEsol": 1.68, "rev-vdW-DF2": 1.49, "HSE06+D3(BJ)": 1.75}, "in_r²SCAN+rVV10": {"each_atom's_nearest_in_the_slab_ang": ["P 2.67, P 2.67, In 2.77"], "heights_over_the_clean_slab's_highest_atom_but_H_ang": [0.7], "largest_move_of_a_slab_atom_but_H_ang": 0.79, "bader_charge_e": 1.41, "atoms'_Hirshfeld_moments_muB": [0.0], "moment_of_the_cell_muB": 0.0, "highest_filled_and_lowest_empty_level_on_the_mesh_from_the_vacuum_eV": [-4.8, -3.53]}}, "free_atom's_unpaired_electrons": {"r²SCAN+rVV10": 0.0, "PBEsol": 0.0, "rev-vdW-DF2": 0.0, "HSE06+D3(BJ)": 0.0}, "bulk_metal_cohesive_energy_eV": {"r²SCAN+rVV10": 1.82, "PBEsol": 1.72, "rev-vdW-DF2": 1.37}, "clean_slab_in_r²SCAN+rVV10": {"band_edges_from_the_vacuum_on_a_2x2_mesh_through_Gamma_eV": [-5.41, -4.07]}, "notes_on_the_results": {"doubts": ["The lone adatom is only metastable. A separate search found one that stretches or opens a bond of the surface, and is more strongly bound by 0.60 eV in r²SCAN+rVV10 (25% of its binding)."]}, "run_times": ["relaxations with a learned potential, and not DFT, 6 runs (61 to 62 atoms): 1 to 14 s each on one shared H100.", "search for a cluster's structures on the learned potential PET-MAD-S v1.6.0, 2 runs (61 to 62 atoms): 109 to 453 s each on 8 vCPUs (AMD EPYC, Intel Xeon).", "search for a cluster's structures on the learned potential PET-OMat-S v1.0.0, 2 runs (61 to 62 atoms): 80 to 269 s each on 8 vCPUs (AMD EPYC, Intel Xeon).", "r²SCAN+rVV10 points of a first look at a cluster, in the DFT code, 8 runs (61 to 62 atoms): 10 to 15 s each on one H100.", "r²SCAN+rVV10 points of a first look at a cluster (first steps chosen on PET-MAD-S v1.6.0, corrected to them), in the DFT code, 6 runs (61 to 62 atoms): 17 to 18 s each on one H100.", "r²SCAN+rVV10 points of a first look at a cluster (first steps chosen on PET-OMat-S v1.0.0, corrected to them), in the DFT code, 4 runs (61 to 62 atoms): 15 to 17 s each on one H100.", "r²SCAN+rVV10 points that relax a cluster (first steps chosen on PET-OMat-S v1.0.0, corrected to them), in the DFT code, 2 runs (61 to 62 atoms): 13 to 21 s each on one H100.", "r²SCAN+rVV10 points that relax a cluster (first steps chosen on PET-MAD-S v1.6.0, corrected to them), in the DFT code, 3 runs (62 atoms): 15 s each on one H100.", "r²SCAN+rVV10 points that relax a cluster, in the DFT code, 2 runs (62 atoms): 8 to 10 s each on one H100.", "r²SCAN+rVV10 points that relax a cluster, with the search for lower states, in the DFT code, 3 runs (61 to 62 atoms): 15 to 19 s each on one H100.", "r²SCAN+rVV10 points that relax a cluster, with the search for lower states (first steps chosen on PET-MAD-S v1.6.0, corrected to them), in the DFT code, 2 runs (62 atoms): 22 to 24 s each on one H100.", "PBEsol points that relax a cluster, with the search for lower states, in the DFT code, 2 runs (61 to 62 atoms): 12 s each on one H100.", "rev-vdW-DF2 points that relax a cluster, with the search for lower states, in the DFT code, 2 runs (61 to 62 atoms): 15 to 17 s each on one H100.", "HSE06+D3(BJ) single point of a cluster on its slab, with the search for lower states, in the DFT code, 3 runs (61 to 62 atoms): 30 to 31 s each on one H100.", "r²SCAN+rVV10 single points of a cluster lifted off its slab, with the search for lower states, in the DFT code, 2 runs (2 atoms): 9 s each on one H100.", "PBEsol points that relax a cluster, with the search for lower states (first steps chosen on PET-MAD-S v1.6.0, corrected to them), in the DFT code (62 atoms): 20 s on one H100.", "rev-vdW-DF2 points that relax a cluster, with the search for lower states (first steps chosen on PET-MAD-S v1.6.0, corrected to them), in the DFT code (62 atoms): 21 s on one H100.", "r²SCAN+rVV10 relaxation of a clean slab (60 atoms): 79 s on 16 vCPUs (AMD EPYC).", "test of whether clusters break a slab's bonds, on the learned potential PET-MAD-S v1.6.0 (64 atoms): 79 s on 4 vCPUs (Intel Xeon).", "test of whether clusters break a slab's bonds, on the learned potential PET-OMat-S v1.0.0 (64 atoms): 105 s on 4 vCPUs (AMD EPYC).", "drawing of a cluster's random starts, 14 runs (61 to 66 atoms): 2 to 5 s each on 4 vCPUs (AMD EPYC, Intel Xeon).", "r²SCAN+rVV10 points that relax a cluster, with the search for lower states (first steps chosen on PET-OMat-S v1.0.0, corrected to them), in the DFT code (61 atoms): 18 s on one H100.", "PBEsol relaxation of a clean slab, 2 runs (60 atoms): 11 to 75 s each on 16 vCPUs (AMD EPYC).", "rev-vdW-DF2 relaxation of a clean slab, 2 runs (60 atoms): 16 to 112 s each on 16 vCPUs (AMD EPYC).", "r²SCAN+rVV10 single point of a clean slab, with the search for lower states, in the DFT code (60 atoms): 84 s on 16 vCPUs (AMD EPYC).", "r²SCAN+rVV10 states of a free atom in the DFT code (1 atoms): 36 s on 8 vCPUs (AMD EPYC).", "r²SCAN+rVV10 relaxation of a bulk metal in the DFT code (2 atoms): 15 s on 8 vCPUs (AMD EPYC).", "r²SCAN+rVV10 single point of a clean slab, for its band edges, in the DFT code (60 atoms): 10 s on one H200.", "PBEsol single point of a clean slab, with the search for lower states, in the DFT code (60 atoms): 40 s on 16 vCPUs (AMD EPYC).", "PBEsol states of a free atom in the DFT code (1 atoms): 6 s on 8 vCPUs (AMD EPYC).", "PBEsol relaxation of a bulk metal in the DFT code (2 atoms): 7 s on 8 vCPUs (AMD EPYC).", "rev-vdW-DF2 single point of a clean slab, with the search for lower states, in the DFT code (60 atoms): 50 s on 16 vCPUs (AMD EPYC).", "rev-vdW-DF2 states of a free atom in the DFT code (1 atoms): 15 s on 8 vCPUs (AMD EPYC).", "rev-vdW-DF2 relaxation of a bulk metal in the DFT code (2 atoms): 13 s on 8 vCPUs (AMD EPYC).", "HSE06+D3(BJ) single point of a clean slab, with the search for lower states, in the DFT code (60 atoms): 35 s on one H200.", "HSE06+D3(BJ) states of a free atom in the DFT code (1 atoms): 37 s on 8 vCPUs (AMD EPYC 9755).", "HSE06+D3(BJ) single point of a clean slab, for its band edges, in the DFT code (60 atoms): 12 s on one H200."]}